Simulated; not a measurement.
{"formula": "KCeGeS4", "space_group": "P2_1", "property": "effective masses", "method": {"name": "r²SCAN+rVV10 without spin–orbit coupling or phonons, as the bare bands' conductivity masses, averaged over each edge's carriers at 300 K", "program": "The DFT code and BoltzTraP2 26.3.1"}, "notes": ["A carrier's mass is the harmonic mean over directions.", "The distance to the next band is the least at one k-point, among the states within 0.1 eV of the edge.", "A density-of-states mass is that of one band with both spins which would hold as many carriers.", "The moments are held in their order, which a real crystal may have lost at 300 K. Another order, even of nearly the same energy, can halve or double a heavy mass.", "Values are capped at 50 mₑ. A heavier mass is only rough, and the interpolation's noise can make it far too light.", "Coordinates of k are in the reciprocal axes of the conventional cell.", "The remaining notes are on the crystal's structure and ground state.", "r²SCAN leaves the 4f electron of trivalent Ce at the Fermi level, which can make an insulator a metal. A partly filled 4f shell has several states in r²SCAN, and a calculation can end in one that is up to 0.1 eV per atom above the lowest.", "r²SCAN+rVV10 can choose the wrong magnetic order, or give one to a crystal that really has none."], "caution": "Some of these results are doubtful; see the notes after them.", "values": {"electron_mass_mₑ": 32, "electron_masses_by_direction_mₑ": {"along b": 14, "along a": "over 50", "normal to the ab plane": "over 50"}, "electron_density_of_states_mass_mₑ": 12, "effective_density_of_conduction_states_at_300_K_per_cm3": 1e+21, "conduction_bottom_at": "Γ", "distance_to_the_next_conduction_band_of_its_spin_eV": 0.0, "distance_to_the_conduction_bottom_of_the_other_spin_eV": 0.42, "hole_mass_mₑ": "over 50", "hole_masses_by_direction_mₑ": {"along b": 32, "at 2° from a": "over 50", "at 2° from the normal to the ab plane": "over 50"}, "hole_density_of_states_mass_mₑ": 15, "effective_density_of_valence_states_at_300_K_per_cm3": 1.4e+21, "valence_top_at": "zone-boundary point k = (0.5, 0, −0.5)", "distance_to_the_next_valence_band_of_its_spin_eV": 0.0, "distance_to_the_valence_top_of_the_other_spin_eV": 1.42}, "structure": {"cell": {"a": 6.628, "b": 6.695, "c": 8.577, "beta": 107.6}, "sites": [["K", "2a", 0.2338, 0, 0.4351], ["Ce", "2a", 0.266, 0.0184, 0.9433], ["Ge", "2a", 0.283, 0.4859, 0.1856], ["S", "2a", 0.0861, 0.4849, 0.3487], ["S", "2a", 0.0844, 0.4398, 0.9281], ["S", "2a", 0.4839, 0.7555, 0.2173], ["S", "2a", 0.4784, 0.7442, 0.768]], "relaxed_in": "r²SCAN+rVV10", "starting_structure": "a guess, made by putting other elements into another crystal's structure, and relaxing or resizing it with learned potentials"}, "ground_state": {"method": "r²SCAN+rVV10", "program": "dft", "energy_above_hull_meV_per_atom": 0, "magnetic_order": "ferromagnetic", "kind_of_order_is_decided_in_this_method": false}, "notes_on_the_results": {"notes": ["Electrons, whose edge lies at Γ: 14.5 mₑ along b, 56 along a and 170 normal to the ab plane, with a harmonic mean of 32.4. Their density-of-states mass, that of one band with both spins which would hold as many carriers as all their valleys do, is 11.9 mₑ. At the edge's own wavevector, the next band of its spin lies 0.03 eV higher. Among the states within 0.1 eV of the edge, that vertical distance falls to zero. The other spin's edge lies about 0.42 eV higher.", "Holes, whose edge lies at the zone-boundary point k = (0.5, 0, −0.5): 32.4 mₑ along b, 330 at 2° from a and 2600 at 2° from the normal to the ab plane, with a harmonic mean of 88. Their density-of-states mass, that of one band with both spins which would hold as many carriers as all their valleys do, is 14.9 mₑ. At the edge's own wavevector, the next band of its spin lies 0.06 eV lower. Among the states within 0.1 eV of the edge, that vertical distance falls to zero. The other spin's edge lies about 1.42 eV lower.", "HSE06 puts the conduction bottom at zone-boundary point k = (0.5, 0, 0), so the electrons' masses may differ from these.", "HSE06 puts the valence top at Γ, so the holes' masses may differ from these.", "The gap of these bands, 0.95 eV, is well under HSE06's, 3.24, so their edges may be other states than the real ones, or have other shapes.", "The conduction band may be cerium's 4f, which r²SCAN misplaces.", "The remaining notes are on the crystal's structure and ground state.", "The magnetic order is undecided, since the lowest states are too close to rank with confidence.", "The gap depends on the order: in r²SCAN+rVV10 and on the same k-points, another state, with opposed spins and no net moment, has a gap that is 0.07 eV wider.", "Beside the open 4f shell of trivalent Ce, the gap in r²SCAN+rVV10 usually opens at the 4f levels, and one of this size was typically a third of HSE06's in our tests."], "on_the_method": {"known_error": "We have no test on magnets or on bands as narrow as its electrons' and holes', whose masses depend strongly on the functional, and whose real carriers often hop as small polarons."}}, "run_times": {"this_property": ["r²SCAN+rVV10 single point with band energies, 5 runs (14 atoms, 126 k-points, spin-polarised): from 4.7 min (bands at 1 k-point) to 14 min (bands at 320 k-points) on 16 vCPUs (Intel Xeon), summing to 44 min.", "BoltzTraP2, band interpolation and Boltzmann transport (14 atoms, 10 bands, 126 irreducible k-points): 4 s on 4 vCPUs (AMD EPYC).", "Together these used 12 vCPU-hours."]}}